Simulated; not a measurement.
{"material": "Fm-3m Cu(100) on Fd-3m CoAl₂O₄(100)", "family": "metals on semiconductors and insulators", "design": {"substrate": "CoAl2O4", "film": "Cu", "fit": 1}, "method": "One abrupt interface between two stoichiometric slabs in vacuum, at 0 K, with the film strained to the substrate. Indices are on the axes of each space group's standard setting. Each crystal was relaxed beforehand in r²SCAN+rVV10 in VASP. The learned potential PET-MAD ranked its faces and endings, and with D3 chose the arrangement, and but for magnetic metals and some other magnets set the film's thinning and inner displacements and each slab's far face, which DFT holds as they are. r²SCAN+rVV10 in our DFT code (PAW, 480 eV, dipole correction) relaxed up to 6 Å on each side of the interface, and the same atoms of each slab alone, for up to three pairs of endings. The values are those of the pair with the highest work of separation less the cost of its two cuts, which is the potential's less what the bare slabs gain in DFT. Band edges are those of the unstrained bulk crystals in HSE06, plus any spin–orbit shift from r²SCAN in VASP, lined up by the atoms' potentials in each slab's middle, and followed to the interface along any field there.", "check_against_measurements": {"summary": "The barriers were compared with published measurements on 249 pairs, whatever face was measured and with a pair's two barriers related by its measured gap, and were 0.45 eV off for electrons and 0.53 for holes (root mean square), with the largest misses on wide gaps. Their differences between two substrates under one metal beat predicting none, though for electrons only narrowly without the gaps of over 5 eV, but those between two metals on one substrate didn't: they were 0.44 eV off against 0.38, though 70% of those measured at 0.2 eV or more had the right sign. The works were compared with those of 62 pairs, mostly from liquid drops on ceramics or glass and then raised by 28% (the median by which the solid metals' calculated surface energies exceed their liquids' measured surface tensions), and were 0.76 J/m² too high on average, most of all on nitrides, SiC and diamond, and their differences were worse than predicting none (1.04 against 0.54 J/m²). The dipole is unchecked. Where two metals' barriers were calculated to differ by 0.65 eV or more, the measured difference was typically a third of that, so a ranking of metals is the calculation's, and may not hold in real contacts. The 25 electron barriers that were calculated at 0.6 eV or less, with 1.5 eV or more for holes, were 0.5 eV too low on average. About a fifth of the library was added after this comparison: most of its magnets, ordered alloys and semimetals, every crystal of over 24 atoms, and those with Pr, Nd or a noble gas. Eleven electron barriers with those metals, seven of them Cr's, were then 0.77 eV off, or 0.43 without Cr on BN, which was 2.2 eV too low. Three more were stopped unfinished.", "properties": {"electron barrier": {"bar": "missed, with an error in a change of substrate of 0.63 eV, against a bar of 0.40 and 1.31 for predicting no change", "least_change_taken_as_resolved": "0.65 eV"}, "hole barrier": {"bar": "missed, with an error in a change of substrate of 0.80 eV, against a bar of 0.40 and 1.71 for predicting no change", "least_change_taken_as_resolved": "0.8 eV"}}, "failed": {"a barrier's change between two metals on one substrate": "an error of 0.44 eV, against a bar of 0.40 and 0.38 for predicting no change", "work of separation": "an error in a change of 1.04 J/m², against a bar of 0.45 and 0.54 for predicting no change"}}, "warnings": ["HSE06 can miss a magnet's gap by over 1 eV. It makes those of iron(III)'s and chromium(III)'s oxides too wide, and those of manganese(II)'s compounds too narrow.", "Nothing tests how far the two crystals would react in time, or whether this interface could be grown. Other faces, endings or oxygen contents can give very different values."], "caution": "Some of these results are doubtful; see the notes after them.", "substrate": {"formula": "CoAl2O4", "space_group": "Fd-3m", "lattice_lengths_A": [8.068, 8.068, 8.068], "face": "(100)", "cells_in_the_ending": 1, "outer_planes_before_relaxing": "AlO₂, Co at 1.1 Å, Al₂O₄ at 2.1 Å (the cut goes through a plane of Al₂O₄, and leaves it partly filled, with AlO₂)", "on_the_relaxed_bare_face": "each element's outermost atom lies at a depth of 0.0 Å for O, 0.6 Å for Al and 1.1 Å for Co", "space_group_note": "The group is that without the spins. The cell was relaxed in a magnetic order of lower symmetry.", "hse06_gap_eV": 5.09, "r2scan_rvv10_gap_without_spin_orbit_coupling_eV": 2.26, "spin_orbit_coupling_included": false, "bare_ionisation_energy_eV": 7.89, "bare_electron_affinity_eV": 2.8}, "film": {"formula": "Cu", "space_group": "Fm-3m", "lattice_lengths_A": [3.569, 3.569, 3.569], "face": "(100)", "cells_in_the_ending": 1, "outer_planes_before_relaxing": "Cu, Cu at 1.8 Å", "note": "The lattice lengths are the unstrained crystal's, and the bare levels the strained film's.", "bare_work_function_eV": 4.6}, "fit": "5 cells of Cu(100) on 1 of CoAl₂O₄(100), with [031] along [011], in 32.5 Å² and 98 atoms; the film is strained by +1.1% and +1.1% in the plane and −1.5% along its normal", "values": {"electron_barrier_eV": 2.73, "hole_barrier_eV": 2.36, "work_of_separation_J_per_m2": 1.61, "shortest_distance_across_A": 1.96, "interface_dipole_eV": -0.93}, "standard_errors": {}, "definitions": {"electron_barrier_eV": "The substrate's conduction edge less the Fermi level.", "hole_barrier_eV": "The Fermi level less the substrate's valence edge.", "work_of_separation_J_per_m2": "The energy to part the interface into two relaxed slabs, with the film still strained.", "shortest_distance_across_A": "The shortest distance between an atom of the substrate and one of the film.", "interface_dipole_eV": "How far joining raises the film's levels against the substrate's, from where a common vacuum level puts them."}, "search": ["the learned potential PET-MAD, with D3's dispersion, relaxed 30 placings of 2 pairs of endings, and has a work of separation of 1.79 J/m² for this one", "CoAl₂O₄ ends, before relaxing and in one cell of its face, in AlO₂, Co at 1.1 Å, Al₂O₄ at 2.1 Å (the cut goes through a plane of Al₂O₄, and leaves it partly filled, with AlO₂)", "the potential has no spin, and was given Zn in place of Co"], "other_endings": ["in the same DFT with CoAl₂O₄ ending in another arrangement of the same planes, which ranks 0.19 J/m² behind: electron barrier 1.48 eV, hole barrier 3.61 eV, dipole +0.32 eV and work of separation 1.41 J/m², with a bare ionisation energy of 7.89 eV for CoAl₂O₄ and Cu–O nearest across (its joined cell's furthest atom, of Al, moved 0.42 Å; less sure, for a rearranged bare slab)"], "bonding": "shortest distance across 1.96 Å (Cu–O, the film's atom first); contacts within 1.17 times their covalent radii and 0.7 Å of both atoms' shortest: Cu–O 12.3 per nm² at 1.96–2.14 Å, Cu–Al 6.1 per nm² at 2.40–2.53 Å, Cu–Co 3.1 per nm² at 2.69 Å", "magnetism": ["bulk CoAl₂O₄ is antiferromagnetic, with 2.6 µB on Co, which came lowest from 2 collinear starts in VASP's r²SCAN before it was relaxed, by 16 meV for each magnetic atom; longer and non-collinear orders weren't tried, and the real crystal's may differ", "in our DFT code's spheres, which differ from VASP's, its magnetic atoms nearest the interface have 2.3 µB on Co, against 2.4 µB on Co at the bare face; inside the slab they have 2.4 µB on Co", "CoAl₂O₄'s cells are counted as magnetic ones, and its slab's moments needn't cancel", "with spins started as in the bulk, the joined cell has 2.8 µB, and its parts 3.0"], "moments_of_the_structures_atoms_bohr_magnetons": [0.11, 0.0, 0.01, 2.35, -0.05, -0.06, -0.0, -0.0, 0.05, 0.07, -2.4, 0.06, 0.05, 0.0, 0.0, -0.06, -0.06, 2.42, -0.06, -0.06, 0.0, 0.0, 0.06, 0.06, -2.42, 0.06, 0.06, 0.0, 0.0, -0.06, -0.06, 2.42, -0.06, -0.06, -0.0, 0.0, 0.06, 0.06, -2.42, 0.06, 0.06, 0.0, 0.0, -0.06, -0.06, 2.43, -0.06, -0.06, -0.0, -0.0, 0.05, 0.06, -2.39, 0.05, 0.05, -0.0, -0.0, -0.05, -0.07, 2.28, 0.0, -0.0, 0.07, 0.0, 0.0, 0.0, -0.0, 0.0, -0.0, 0.0, -0.0, -0.0, 0.0, -0.0, 0.0, 0.0, 0.02, -0.0, -0.0, -0.0, 0.0, 0.0, 0.0, 0.01, 0.0, -0.0, 0.0, -0.0, 0.0, -0.0, 0.0, 0.0, 0.0, 0.0, -0.0, -0.0, -0.0, 0.01], "structure": {"cell_A": [[5.705, 0.0, 0.0], [0.0, 5.705, 0.0], [0.0, 0.0, 44.8]], "symbols": "O Al O Co O O Al Al O O Co O O Al Al O O Co O O Al Al O O Co O O Al Al O O Co O O Al Al O O Co O O Al Al O O Co O O Al Al O O Co O O Al Al O O Co O Al O Cu Cu Cu Cu Cu Cu Cu Cu Cu Cu Cu Cu Cu Cu Cu Cu Cu Cu Cu Cu Cu Cu Cu Cu Cu Cu Cu Cu Cu Cu Cu Cu Cu Cu Cu", "substrate_atoms": 63, "positions_from_the_learned_potential_A": [[1.22, 5.29, 7.17], [5.59, 4.46, 7.75], [4.21, 3.5, 7.66], [2.37, 5.66, 8.56], [0.08, 4.18, 9.53], [5.66, 1.71, 9.47], [1.32, 2.84, 9.81], [4.19, 2.88, 9.39], [2.76, 1.58, 9.6], [2.74, 4.11, 9.75], [5.69, 0.15, 10.59], [4.08, 2.84, 11.46], [1.58, 2.82, 11.6], [2.86, 4.28, 11.62], [2.87, 1.42, 11.62], [1.58, 0.01, 11.72], [4.12, 0.0, 11.72], [5.63, 2.85, 12.63], [2.85, 1.26, 13.51], [2.85, 4.44, 13.51], [4.28, 5.7, 13.63], [1.43, 5.7, 13.63], [0.0, 4.44, 13.74], [0.0, 1.26, 13.74], [2.85, 2.85, 14.64], [1.26, 5.7, 15.53], [4.44, 5.7, 15.53], [-0.0, 1.43, 15.65], [-0.0, 4.28, 15.65], [4.44, 2.85, 15.76], [1.26, 2.85, 15.76], [2.85, 5.7, 16.65], [5.7, 4.12, 17.55], [5.7, 1.59, 17.55], [1.43, 2.85, 17.66], [4.28, 2.85, 17.66], [2.85, 1.59, 17.78], [2.85, 4.12, 17.78], [-0.0, 5.7, 18.67], [4.12, 2.85, 19.56], [1.59, 2.85, 19.56], [2.85, 4.28, 19.68], [2.85, 1.43, 19.68], [1.59, 5.7, 19.8], [4.12, 5.7, 19.8], [5.7, 2.79, 20.67], [2.85, 1.26, 21.59], [2.85, 4.44, 21.58], [4.27, 0.01, 21.71], [1.43, 0.0, 21.69], [0.0, 4.43, 21.73], [0.01, 1.23, 21.84], [2.73, 2.87, 22.67], [1.27, 5.63, 23.67], [4.45, 5.61, 23.63], [0.07, 1.38, 23.79], [0.01, 4.19, 23.53], [4.41, 2.82, 23.74], [1.18, 2.84, 23.78], [2.83, 0.02, 24.93], [5.38, 1.49, 25.65], [3.8, 2.4, 25.37], [3.12, 3.96, 25.81], [0.67, 0.15, 37.63], [0.1, 4.14, 35.93], [0.67, 0.15, 34.18], [0.1, 4.14, 32.46], [0.67, 0.15, 30.75], [0.13, 4.18, 28.97], [0.6, 0.21, 27.1], [1.81, 3.57, 37.63], [1.24, 1.86, 35.93], [1.81, 3.57, 34.18], [1.24, 1.86, 32.46], [1.81, 3.57, 30.74], [1.27, 1.86, 29.02], [1.78, 3.62, 27.23], [4.09, 4.71, 37.63], [3.52, 3.0, 35.93], [4.09, 4.71, 34.18], [3.52, 3.0, 32.46], [4.09, 4.71, 30.72], [3.52, 2.97, 29.0], [4.14, 4.71, 27.31], [5.23, 2.43, 37.63], [4.66, 0.72, 35.93], [5.23, 2.43, 34.18], [4.66, 0.72, 32.46], [5.23, 2.44, 30.72], [4.65, 0.71, 29.0], [5.33, 2.48, 27.37], [2.95, 1.29, 37.63], [2.38, 5.28, 35.93], [2.95, 1.29, 34.18], [2.38, 5.28, 32.46], [2.96, 1.28, 30.74], [2.34, 5.29, 29.0], [2.84, 1.19, 27.23]], "relaxed_positions_A": [[1.22, 5.29, 7.17], [5.59, 4.46, 7.75], [4.21, 3.5, 7.66], [2.37, 5.66, 8.56], [0.08, 4.18, 9.53], [5.66, 1.71, 9.47], [1.32, 2.84, 9.81], [4.19, 2.88, 9.39], [2.76, 1.58, 9.6], [2.74, 4.11, 9.75], [5.69, 0.15, 10.59], [4.08, 2.84, 11.46], [1.58, 2.82, 11.6], [2.86, 4.28, 11.62], [2.87, 1.42, 11.62], [1.58, 0.01, 11.72], [4.12, 0.0, 11.72], [5.63, 2.85, 12.63], [2.85, 1.26, 13.51], [2.85, 4.44, 13.51], [4.28, 5.7, 13.63], [1.43, 5.7, 13.63], [0.0, 4.44, 13.74], [0.0, 1.26, 13.74], [2.85, 2.85, 14.64], [1.26, 5.7, 15.53], [4.44, 5.7, 15.53], [0.0, 1.43, 15.65], [0.0, 4.28, 15.65], [4.44, 2.85, 15.76], [1.26, 2.85, 15.76], [2.85, 5.7, 16.65], [5.7, 4.12, 17.55], [5.7, 1.59, 17.55], [1.43, 2.85, 17.66], [4.28, 2.85, 17.66], [2.85, 1.59, 17.78], [2.85, 4.12, 17.78], [0.0, 5.7, 18.67], [4.12, 2.85, 19.56], [1.59, 2.85, 19.56], [2.85, 4.28, 19.68], [2.85, 1.43, 19.68], [1.59, 5.7, 19.8], [4.12, 5.7, 19.8], [5.71, 2.79, 20.69], [2.85, 1.26, 21.59], [2.85, 4.44, 21.58], [4.27, 0.01, 21.71], [1.43, -0.0, 21.69], [-0.0, 4.44, 21.74], [0.01, 1.23, 21.85], [2.74, 2.86, 22.7], [1.27, 5.63, 23.67], [4.44, 5.62, 23.63], [0.07, 1.39, 23.81], [-0.01, 4.19, 23.54], [4.42, 2.81, 23.75], [1.17, 2.85, 23.78], [2.84, -0.05, 24.88], [5.39, 1.47, 25.65], [3.78, 2.36, 25.38], [3.13, 3.97, 25.79], [0.67, 0.15, 37.66], [0.1, 4.14, 35.97], [0.67, 0.15, 34.22], [0.1, 4.14, 32.49], [0.67, 0.15, 30.76], [0.13, 4.19, 28.97], [0.6, 0.2, 27.09], [1.81, 3.57, 37.66], [1.24, 1.86, 35.97], [1.81, 3.57, 34.22], [1.24, 1.86, 32.49], [1.81, 3.57, 30.76], [1.26, 1.86, 29.03], [1.79, 3.63, 27.22], [4.09, 4.71, 37.66], [3.52, 3.0, 35.97], [4.09, 4.71, 34.22], [3.52, 3.0, 32.49], [4.09, 4.71, 30.73], [3.52, 2.98, 28.99], [4.14, 4.72, 27.3], [5.23, 2.43, 37.66], [4.66, 0.72, 35.97], [5.24, 2.43, 34.22], [4.66, 0.72, 32.49], [5.23, 2.44, 30.73], [4.66, 0.7, 29.0], [5.34, 2.48, 27.37], [2.95, 1.29, 37.66], [2.38, 5.28, 35.97], [2.95, 1.29, 34.22], [2.38, 5.28, 32.49], [2.96, 1.28, 30.75], [2.35, 5.28, 29.0], [2.83, 1.19, 27.26]], "largest_force_eV_per_A": 0.027}, "notes_on_the_results": {"known_limit": "Against measurements of liquid metals on crystals with a gap, this method's works of separation did worse than predicting no change. They are those of ideal, clean faces, and can be many times the measured ones, above all on diamond, SiC and nitrides. Our DFT code often warns that a k-mesh, which is shifted off Γ, lacks the crystal's symmetry. For 107 bulk crystals with that warning, the HSE06 gaps were within 0.1 eV of VASP's. Its effect on the slabs is untested. ", "warnings": ["CoAl₂O₄'s bare levels, and so the dipole, are those of its partly filled plane, and may be far from a real surface's. So may the line-up, where the crystals hardly bond.", "Alone, the slab of CoAl₂O₄ has rearranged, moving an atom of O by 1.2 Å. Its bare levels are that slab's, and the work is measured against it."]}, "run_times": ["structure search with the learned potential PET-MAD and D3 (98 atoms): 233 s on 16 vCPUs (Intel Xeon).", "r²SCAN+rVV10 potentials and edges of a bulk crystal in our DFT code (14 atoms): 10 s on 16 vCPUs (AMD EPYC).", "HSE06 band edges of a bulk crystal in our DFT code (14 atoms): 35 s on 16 vCPUs (AMD EPYC).", "r²SCAN+rVV10 relaxation of a slab in our DFT code, 5 runs (35 to 98 atoms): 69 to 1,009 s each on 16 vCPUs (AMD EPYC).", "r²SCAN+rVV10 single point of a slab in our DFT code, 5 runs (35 to 98 atoms): 37 to 1,010 s each on 16 vCPUs (AMD EPYC, Intel Xeon)."]}